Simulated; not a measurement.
{"reaction": "InCl3 + SiH2Cl2 → InHCl2 + SiHCl3", "what": "Exchange of ligands in the gas: Cl on In changes places with H on the Si of SiH2Cl2.", "about": "One reaction of two uncharged molecules in the gas. The first is a precursor for atomic layer or chemical vapour deposition, a fragment of one or the product of its earlier exchanges, and the other a co-reactant, etchant, by-product or radical that it may meet. Such reactions run where doses overlap, and are only analogues of those on a surface. The reaction was listed by rule, so the same pair may react faster in another way, and its molecules may never have been made. Each is taken as a monomer, though some, such as BH3 and many of Al's, dimerise. Formulas show which atoms are joined, and no multiple bonds.", "method": {"program": "PySCF 2.15.1, in Gaussian basis sets with density fitting. Elements beyond Kr have scalar-relativistic core potentials, and lighter ones no relativity.", "search": "The learned potential OrbMol-v2 searched each molecule's shapes, conformers and spins. It sought the path from random guesses with the bonds half made, and by drawing the free molecules together, and followed each saddle down on both sides. Isomers of one complex are taken to interconvert freely.", "structures": "The lowest few forms of each molecule and the lowest path's saddles were relaxed in ωB97X-D3(BJ), in def2-TZVP with def2-SVP on C and H. So were that path's intermediates, and the reactants' complex and the deepest one where the potential binds them by over 34 kJ/mol, in one whole spin. That functional also gave the harmonic vibrations (by finite differences), the dipoles, the Mayer bond orders and the Hirshfeld charges, whose free atoms are spherical, spin-restricted Hartree–Fock ones.", "energies": "Single points on those structures in def2-TZVPD, with no counterpoise correction. ωB97M-V is the main method, and each molecule has the spin that is lowest in it. Open shells are unrestricted, and so is a singlet saddle, pair's complex or molecule with a partly filled d shell, where ωB97X-D3(BJ) finds that lower. Those states were tested for stability only in that functional, from which the others start. The d⁰ molecules of Cr, Ru and Os were tested too, unless a doubt says otherwise, but are taken as open shells only where all four functionals prefer that by 8 kJ/mol or more, since exact exchange favours it. Other singlet molecules are restricted and untested. r²SCAN has no exact exchange, and usually puts barriers too low. Spin–orbit coupling is left out, but for the levels of free O, OH and halogen atoms, which are from separate first-order PBE0 runs in our DFT code.", "CCSD(T)": "On restricted Hartree–Fock orbitals with a frozen core, in def2-TZVPP, plus MP2's change on going to def2-QZVPP. It isn't extrapolated to a complete basis. Transition metals' outer s and p shells, and the d shells of Ga to Br and In to I, are correlated in these valence bases with no counterpoise correction, which overbinds their saddles and complexes (by up to 26 kJ/mol, or 39%, in a few tests in MP2).", "thermal_terms": "Ideal gases at 1 bar, of rigid rotors with unscaled harmonic vibrations, each in one conformer. The entropy of modes under about 100 cm⁻¹ is damped by Grimme's formula. All the methods share these terms.", "rates": "Transition-state theory from the free reactants over each saddle, with Eckart's tunnelling. That is in series with their meeting, as hard spheres 5 Å across, and with the products' parting, by detailed balance with such a meeting (or for a single product, with its falling apart at kT/h). They're forward rates, in the limit of high pressure, with any complex in a steady state. An error of 10 kJ/mol changes one eightfold at 300 °C. The shared entropies' error can be tenfold too, and isn't in the spread."}, "known_errors": ["Against measurements on small molecules, ωB97M-V missed three of our five marks. Its reaction enthalpies are off by 7 kJ/mol on average (8%) in 27 cases with no transition metal, which passed, and by 20 (24%) in 14 with one, which missed. Its 16 rates of abstraction are off threefold on average, which passed. Its 12 other rates are off twentyfold, and their changes between like cases by 106%, which missed. The worst are its only two of transition metals: Ti(NMe2)4 with NH3 is ten million times too slow, for no known reason, and Fe(CO)4 with H2, which changes spin, 20,000 times too fast. Its 20 activation energies are off by 7 kJ/mol (42%), which missed. In that order CCSD(T), which lacks that Ti case, is off by 6%, 16%, elevenfold, eightfold and 21%. Four more cases have no calculated rate. Nearly all the rates are of silanes and germanes, and none is of Mo, W, Ru, Rh or Ir, nor of an exchange between centres, a silylation, an addition to an oxo or a transfer of O.", "In 47 random cases with a rate, most of them small, a separate search from other random starts gave one over ten times higher in 1 (2%), by 300,000 times, and over ten times lower in 2.", "DFT refines only the potential's lowest saddle for a stage, unless that fails. "], "molecules": {"InCl3": {"spin": "singlet", "reacting_bonds": ["In–Cl 2.28 Å, order 1.06"], "charges_e": ["In +0.67"], "dipole_D": 0.01, "symmetry_number": 6}, "SiH2Cl2": {"spin": "singlet", "reacting_bonds": ["Si–H 1.47 Å, order 0.94"], "charges_e": ["Si +0.35"], "dipole_D": 1.23, "symmetry_number": 2}, "InHCl2": {"spin": "singlet", "reacting_bonds": ["In–H 1.69 Å, order 0.95"], "charges_e": ["In +0.62"], "dipole_D": 2.61, "symmetry_number": 2}, "SiHCl3": {"spin": "singlet", "reacting_bonds": ["Si–Cl 2.03 Å, order 1.22"], "charges_e": ["Si +0.35"], "dipole_D": 0.83, "symmetry_number": 3}}, "reaction_enthalpy_at_298_K_kJ_mol": {"ωB97M-V": -8.8, "PW6B95-D3(BJ)": -4.8, "PBE0-D3(BJ)": -6.9, "r²SCAN-D4": -8.0, "CCSD(T)": -0.7, "range": "8.1 kJ/mol, of values near zero", "signs": "too near zero to tell"}, "of_which_zero_point_kJ_mol": -3.6, "reaction_entropy_at_298_K_J_mol_K": 3.1, "ωB97M-V_reaction_free_energy_at_1_bar_kJ_mol": {"100 °C": -10.3, "200 °C": -11.3, "300 °C": -12.4, "400 °C": -13.7}, "paths": [{"whole_spin": "singlet", "tries": 192, "path": "The lowest found. A lower one may exist.", "stages": [{"saddle_between": "the reactants' complex and the products' complex, by descents in DFT", "imaginary_mode_cm-1": "107i", "enthalpy_over_the_free_reactants_at_298_K_kJ_mol": {"ωB97M-V": 69.1, "PW6B95-D3(BJ)": 63.2, "PBE0-D3(BJ)": 57.5, "r²SCAN-D4": 57.7, "CCSD(T)": 69.2, "range": "11.7 kJ/mol, 18% of their mean size", "signs": "agree"}, "of_which_zero_point_kJ_mol": 3.0, "entropy_at_298_K_J_mol_K": -164.2, "parting": ["In–Cl 2.45 Å, order 0.54", "Si–H 1.63 Å, order 0.55"], "forming": ["In–H 1.86 Å, order 0.38", "Si–Cl 2.37 Å, order 0.65"], "other_bonds_between_the_two": ["In–Si 3.07 Å, order 0.15"], "charge_on_the_first_reactants_atoms_e": 0.05, "structure_Å": "In 0.00 0.00 0.00; Cl 2.09 -0.80 0.47; Cl -0.50 2.16 -0.55; Cl -1.70 -1.01 1.45; Cl -1.54 -3.53 -1.70; Si -2.30 -1.93 -0.66; H -3.32 -2.63 0.13; H -0.90 -1.21 -1.09; Cl -3.36 -0.53 -1.71"}], "lowest_complexes_found": [{"what": "the reactants' complex", "enthalpy_over_the_free_reactants_at_298_K_kJ_mol": {"ωB97M-V": -35.3, "PW6B95-D3(BJ)": -32.7, "PBE0-D3(BJ)": -33.7, "r²SCAN-D4": -33.9, "range": "2.6 kJ/mol, 8% of their mean size", "signs": "agree"}, "entropy_at_298_K_J_mol_K": -143.9, "parting": ["In–Cl 2.31 Å, order 0.99", "Si–H 1.47 Å, order 0.94"], "forming": ["In–H 3.23 Å, order 0.00", "Si–Cl 3.69 Å, order 0.02"], "other_bonds_between_the_two": ["In–Cl 2.69 Å, order 0.29"], "charge_on_the_first_reactants_atoms_e": -0.2}]}], "rates": {"°C": [100, 200, 300, 400], "log10_rate_constant_cm3_per_molecule_and_s": {"ωB97M-V": [-24.8, -22.7, -21.3, -20.3], "PW6B95-D3(BJ)": [-24.0, -22.0, -20.8, -19.9], "PBE0-D3(BJ)": [-23.2, -21.4, -20.2, -19.4], "r²SCAN-D4": [-23.2, -21.4, -20.3, -19.4], "CCSD(T)": [-24.8, -22.7, -21.3, -20.3], "range": [1.6, 1.3, 1.1, 0.9]}, "ωB97M-V_log10_chance_per_collision": [-15.2, -13.2, -11.8, -10.9], "ωB97M-V_limited_at_300_°C_by": "a saddle", "ωB97M-V_tunnelling_factor_at_the_highest_saddle": [1.0, 1.0, 1.0, 1.0]}, "run_times": ["search over shapes, conformers and spins, with the learned potential OrbMol-v2, 4 runs (4 to 5 atoms): 13 to 15 s each on 4 vCPUs (AMD EPYC, Intel Xeon).", "ωB97X-D3(BJ) relaxations and vibrations, and single points in four functionals, in PySCF, 2 runs (4 to 5 atoms): 74 to 83 s each on 8 vCPUs (AMD EPYC, Intel Xeon).", "ωB97X-D3(BJ) relaxations and vibrations, and single points in four functionals, in PySCF, 2 runs (4 to 5 atoms): 66 to 68 s each on 4 vCPUs (AMD EPYC).", "search for a reaction's path, with the learned potential OrbMol-v2, 2 runs (9 atoms): 164 to 327 s each on 16 vCPUs (AMD EPYC).", "ωB97X-D3(BJ) saddle search and vibrations, and single points in four functionals, in PySCF (9 atoms): 1,497 s on 8 vCPUs (AMD EPYC).", "ωB97X-D3(BJ) relaxation of a complex, its vibrations, and single points in four functionals, in PySCF (9 atoms): 685 s on 8 vCPUs (AMD EPYC).", "CCSD(T) in a triple-zeta basis, and MP2 in that and a quadruple-zeta one, in PySCF (9 atoms): 1,291 s on 16 vCPUs (AMD EPYC).", "CCSD(T) in a triple-zeta basis, and MP2 in that and a quadruple-zeta one, in PySCF (4 atoms): 120 s on 8 vCPUs (AMD EPYC).", "CCSD(T) in a triple-zeta basis, and MP2 in that and a quadruple-zeta one, in PySCF, 3 runs (4 to 5 atoms): 58 to 143 s each on 4 vCPUs (AMD EPYC)."]}